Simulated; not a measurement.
{"formula": "Sr4Cu3Al", "space_group": "Pmm2", "property": "orbital make-up of the electronic states", "method": {"name": "r²SCAN, with Löwdin's projections of the states", "program": "our DFT code", "known_error": "In our tests on 61 crystals, our DFT code and VASP agreed within 0.05 eV on a centre and 1 point on a share nine times in ten, but another choice of orbitals often changes a share by 10 to 60% of itself, and typically moves a centre by 0.1 eV, or by 0.3 for an early metal's d and 0.7 for a metal's p."}, "notes": ["Our DFT code projects the states on free atoms' orbitals, made orthogonal by Löwdin's method, and our own script averages over energy, so counts and shares are approximate.", "A shell's centre is the mean energy of the middle 80% of its filled states, over all its element's atoms, and its marks are the means around their 10% and 90% points. Its count includes its share of the bonds, so a formally empty shell has one too.", "Energies are from the Fermi level, and states are counted down to −12 eV, or −17 for Al 3p. A shell may have gaps between its marks, so its centre is a mean and needn't be a level. Weight in a distant band can pull a mark far out, and the centre too.", "Densities of states are of both spins, and are converged to about 5%, except beside narrow peaks and in dips. Those at the Fermi level are averaged over about 0.1 eV, so beside a steep edge they take in its tail.", "The rest of the states lies in shells that aren't named, such as most elements' outer s, or in no orbital, as between the atoms. Most metals' empty p shells aren't projected on, so their neighbours' counts and shares take in part of that weight.", "The empty d shell of Sr is projected on for the shares, and not for the counts.", "The d shell of Sr is wide enough to take in part of the neighbours' states, so its weight at the Fermi level can be too high."], "structure": {"cell": {"a": 4.451, "b": 4.643, "c": 11.466}, "sites": [["Sr", "1a", 0, 0, 0], ["Sr", "1b", 0, 0.5, 0.4952], ["Sr", "1c", 0.5, 0, 0.7046], ["Sr", "1d", 0.5, 0.5, 0.22], ["Cu", "1a", 0, 0, 0.3107], ["Cu", "1b", 0, 0.5, 0.8062], ["Cu", "1c", 0.5, 0, 0.4058], ["Al", "1d", 0.5, 0.5, 0.9048]], "relaxed_in": "r²SCAN", "starting_structure": "a guess, made by putting other elements into a known structure and scaling its cell"}, "values": {"filled_shells": {"Cu 3d": {"electrons_per_atom": 9.9, "centre_eV": -2.94, "lower_mark_eV": -3.4, "upper_mark_eV": -2.4}, "Al 3p": {"electrons_per_atom": 3.1, "centre_eV": -1.55, "lower_mark_eV": -3.5, "upper_mark_eV": -0.3}}, "states_at_the_fermi_level_per_eV_per_atom": 0.73, "mean_states_per_eV_per_atom_in_ranges_from_the_fermi_level": {"−1.5 to 0 eV": 0.49, "−0.3 to 0 eV": 0.58, "0 to 0.3 eV": 0.77, "0 to 1.5 eV": 0.93}, "shares_at_the_fermi_level_percent": {"Sr 4d": 49, "Al 3p": 18, "Cu 3d": 4, "the rest": 29}, "states_at_the_fermi_level_per_eV_per_atom_of_its_element": {"Sr 4d": 0.72, "Cu 3d": 0.072, "Al 3p": 1.06}}, "ground_state": {"method": "r²SCAN", "program": "our DFT code", "energy_above_hull_meV_per_atom": 88, "magnetic_order": "none"}, "notes_on_the_results": {"notes": ["Within 1.5 eV of the Fermi level the density of states, per eV and atom and averaged over about 0.1 eV, is highest (1.19) at +1.15 eV. Within 1.5 eV of the Fermi level it is lowest (0.28) at the lower end of that range."]}, "run_times": {"this_property": ["Our DFT code, r²SCAN single point with density of states, 2 runs (8 atoms, 192 k-points, 1,260-point k-mesh for the density of states): 64 to 73 s each on 16 vCPUs (Intel Xeon).", "Of these, the runs added for the analysis of the shells (methods run: r²SCAN) used 19 vCPU-minutes.", "Of these, the runs added for the analysis of the Fermi level (methods run: r²SCAN) used 17 vCPU-minutes.", "A calculation may also rest on runs that weren't added for it."]}}